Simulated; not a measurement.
{"series": "Single impacts of Ar at 50 eV on Si(100), at 30° from the normal, aimed at point 1 of an evenly scattered sequence", "what_changes": "the surface's ending or coverage, and with it the atoms at the aim", "about": "These values are gathered from the members' own records, and the series may have further members that aren't given here. A pair of members is compared in the methods that have both. The methods disagree on it if two put it in opposite orders, each by more than any stated margin, and it's otherwise too close to tell if one is within that margin. Signs are counted likewise. A percentage is null where the mean size is within the margin. Agreement between methods doesn't show that they're right.", "quantities": [{"quantity": "the share of its energy that the projectile takes away, in %", "methods_and_checks": ["Each value is from one trajectory of a neutral atom into a slab at rest, by Born–Oppenheimer dynamics in VASP in the functional that is named. It hasn't been checked against measurements. The periodic cells are small, which can change what leaves and the damage. Such cells were tested against much larger ones with Ar, on a learned potential. Where either cell lost an atom off its top, both lost as many in about 70%. The counts of broken bonds differed by 28% of their mean. Bonds are judged by distance."], "members": [{"member": "Si(100)-(2×1), with one Br on each dimer atom", "note": "In r²SCAN: The Ar is reflected, and keeps 1.62 eV (3.2% of its energy). Knocked off the top: Br. Once relaxed, the slab's remaining atoms are within 0.3 Å of their places, and no bond between them is broken or new.", "r²SCAN": 3.2, "PBEsol": 2.8, "RPBE": 4.0}, {"member": "Si(100)-(2×1), with one Cl on each dimer atom", "note": "In r²SCAN: The Ar hasn't left by the end, when it's 2.5 Å beneath the host's top, with 0.1 eV of kinetic energy. Knocked out through the back: Si. The impact reaches the slab's back, so the slab wasn't relaxed. Its own record lists a doubt.", "r²SCAN": 0.0}, {"member": "Si(100)-(2×1), with one F on each dimer atom", "note": "In r²SCAN: The Ar is reflected, and keeps 1.25 eV (2.5% of its energy). Nothing else leaves within 632 fs. Once relaxed, atoms of the slab that have moved by over 1 Å: 5 Si and 1 F (the deepest began 5.3 Å beneath the host's top), of which 3 took a like atom's place. The furthest move is 3.93 Å. Bonds between its remaining atoms that are broken: 12 Si–Si. New ones: 10 Si–Si (2.23 to 2.49 Å). Its own record lists a doubt.", "r²SCAN": 2.5}, {"member": "Si(100)-(2×1), with one H on each dimer atom", "note": "In r²SCAN: The Ar is still trapped at the end, and once relaxed lies 5.5 Å beneath the host's top, 2.57 Å from the nearest Si. Nothing leaves within 458 fs. Once relaxed, atoms of the slab that have moved by over 1 Å: 2 Si (the deepest began 6.7 Å beneath the host's top). The furthest move is 1.39 Å. Bonds between its remaining atoms that are broken: 1 Si–Si. New ones: none. Its own record lists a doubt.", "r²SCAN": 0.0}, {"member": "bare Si(100), with buckled dimers (p(2×2))", "note": "In r²SCAN: The Ar is reflected, and keeps 1.05 eV (2.1% of its energy). Nothing else leaves within 697 fs. Once relaxed, atoms of the slab that have moved by over 1 Å: 14 Si (the deepest began 4.3 Å beneath the host's top). The furthest move is 7.30 Å. Bonds between its remaining atoms that are broken: 18 Si–Si. New ones: 23 Si–Si (2.31 to 2.61 Å). Its own record lists a doubt.", "r²SCAN": 2.1}, {"member": "bare Si(100), with buckled dimers (p(2×2)), after adding 13.5 F per nm²", "note": "In r²SCAN: The Ar is reflected, and keeps 0.61 eV (1.2% of its energy). Nothing else leaves within 702 fs. Once relaxed, atoms of the slab that have moved by over 1 Å: 4 Si and 11 F (the deepest began 2.1 Å beneath the host's top), of which 3 took a like atom's place (3 with no change of bonds, as when a group turns). The furthest move is 4.71 Å. Bonds between its remaining atoms that are broken: 4 Si–F and 3 Si–Si. New ones: 5 Si–F and 2 Si–Si (1.58 to 2.47 Å). Its own record lists a doubt.", "r²SCAN": 1.2}]}, {"quantity": "the projectile's greatest depth beneath the top layer of Si atoms, in Å", "methods_and_checks": ["Each value is from one trajectory of a neutral atom into a slab at rest, by Born–Oppenheimer dynamics in VASP in the functional that is named. It hasn't been checked against measurements. That layer's height is the one above which the slab at rest has about one such atom per 30 Å²."], "members": [{"member": "Si(100)-(2×1), with one Br on each dimer atom", "note": "Its highest Si, which is bonded to 3 Si and 1 Br, lies 0.0 Å above that layer, and its highest atom of any kind 2.1 Å.", "r²SCAN": 0.49, "PBEsol": 0.78, "RPBE": 0.44}, {"member": "Si(100)-(2×1), with one Cl on each dimer atom", "note": "Its highest Si, which is bonded to 3 Si and 1 Cl, lies 0.0 Å above that layer, and its highest atom of any kind 1.9 Å. Its own record lists a doubt.", "r²SCAN": 5.24}, {"member": "Si(100)-(2×1), with one F on each dimer atom", "note": "Its highest Si, which is bonded to 3 Si and 1 F, lies 0.0 Å above that layer, and its highest atom of any kind 1.5 Å. Its own record lists a doubt.", "r²SCAN": 1.94}, {"member": "Si(100)-(2×1), with one H on each dimer atom", "note": "Its highest Si, which is bonded to 3 Si and 1 H, lies 0.0 Å above that layer, and its highest atom of any kind 1.4 Å. Its own record lists a doubt.", "r²SCAN": 6.42}, {"member": "bare Si(100), with buckled dimers (p(2×2))", "note": "Its highest Si, which is bonded to 3 Si, lies 0.0 Å above that layer, and its highest atom of any kind 0.0 Å. Its own record lists a doubt.", "r²SCAN": 3.25}, {"member": "bare Si(100), with buckled dimers (p(2×2)), after adding 13.5 F per nm²", "note": "Its highest Si, which is bonded to 2 Si and 2 F, lies 0.2 Å above that layer, and its highest atom of any kind 1.2 Å. Its own record lists a doubt.", "r²SCAN": 1.8}]}, {"quantity": "the greatest kinetic energy of any of the slab's atoms, in eV", "methods_and_checks": ["Each value is from one trajectory of a neutral atom into a slab at rest, by Born–Oppenheimer dynamics in VASP in the functional that is named. It hasn't been checked against measurements."], "members": [{"member": "Si(100)-(2×1), with one Br on each dimer atom", "r²SCAN": 24.29, "PBEsol": 25.77, "RPBE": 24.55}, {"member": "Si(100)-(2×1), with one Cl on each dimer atom", "note": "Its own record lists a doubt.", "r²SCAN": 19.26}, {"member": "Si(100)-(2×1), with one F on each dimer atom", "note": "Its own record lists a doubt.", "r²SCAN": 15.88}, {"member": "Si(100)-(2×1), with one H on each dimer atom", "note": "Its own record lists a doubt.", "r²SCAN": 8.25}, {"member": "bare Si(100), with buckled dimers (p(2×2))", "note": "Its own record lists a doubt.", "r²SCAN": 23.82}, {"member": "bare Si(100), with buckled dimers (p(2×2)), after adding 13.5 F per nm²", "note": "Its own record lists a doubt.", "r²SCAN": 11.69}]}, {"quantity": "the potential energy at the step with the greatest force on the projectile, in eV", "methods_and_checks": ["Single points in VASP on structures from one r²SCAN trajectory for each member, counted from the slab at rest and the projectile far away. All the methods share those structures, and what an impact leaves is partly chance, so their agreement doesn't make a jump between members a trend. No such energy has been checked against a measurement."], "members": [{"member": "Si(100)-(2×1), with one Br on each dimer atom", "r²SCAN": 24.97, "r²SCAN+rVV10": 24.78, "PBEsol": 23.8, "RPBE": 25.57}, {"member": "Si(100)-(2×1), with one Cl on each dimer atom", "note": "Its own record lists a doubt.", "r²SCAN": 22.96, "r²SCAN+rVV10": 22.73, "PBEsol": 21.52, "RPBE": 23.62}, {"member": "Si(100)-(2×1), with one F on each dimer atom", "note": "Its own record lists a doubt.", "r²SCAN": 19.38, "r²SCAN+rVV10": 19.18, "PBEsol": 18.17, "RPBE": 19.81}, {"member": "Si(100)-(2×1), with one H on each dimer atom", "note": "Its own record lists a doubt.", "r²SCAN": 17.6, "r²SCAN+rVV10": 17.4, "PBEsol": 16.46, "RPBE": 18.12}, {"member": "bare Si(100), with buckled dimers (p(2×2))", "note": "Its own record lists a doubt.", "r²SCAN": 17.09, "r²SCAN+rVV10": 16.95, "PBEsol": 16.41, "RPBE": 17.58}, {"member": "bare Si(100), with buckled dimers (p(2×2)), after adding 13.5 F per nm²", "note": "Its own record lists a doubt.", "r²SCAN": 17.98, "r²SCAN+rVV10": 17.8, "PBEsol": 17.17, "RPBE": 18.72}], "agreement": {"margin": 0.2, "all methods": {"on_each_member's_sign": {"agree": 6, "disagree": 0}, "on_each_pair's_order": {"agree": 14, "disagree": 0, "too_close_to_tell": 1}}, "r²SCAN+rVV10 against r²SCAN": {"on_each_member's_sign": {"agree": 6, "disagree": 0}, "on_each_pair's_order": {"agree": 15, "disagree": 0}, "mean_difference": -0.19, "mean_absolute_difference_as_percent_of_the_mean_size": 1.0, "mean_absolute_difference_in_changes_between_members_as_percent_of_their_mean_size": 0.9}, "PBEsol against r²SCAN": {"on_each_member's_sign": {"agree": 6, "disagree": 0}, "on_each_pair's_order": {"agree": 14, "disagree": 0, "too_close_to_tell": 1}, "mean_difference": -1.07, "mean_absolute_difference_as_percent_of_the_mean_size": 5.4, "mean_absolute_difference_in_changes_between_members_as_percent_of_their_mean_size": 8.8}, "RPBE against r²SCAN": {"on_each_member's_sign": {"agree": 6, "disagree": 0}, "on_each_pair's_order": {"agree": 15, "disagree": 0}, "mean_difference": 0.573, "mean_absolute_difference_as_percent_of_the_mean_size": 2.9, "mean_absolute_difference_in_changes_between_members_as_percent_of_their_mean_size": 3.8}}}, {"quantity": "the lasting energy of the relaxed slab and of all that left it, in eV", "methods_and_checks": ["Single points in VASP on structures from one r²SCAN trajectory for each member, counted from the slab at rest and the projectile far away. All the methods share those structures, and what an impact leaves is partly chance, so their agreement doesn't make a jump between members a trend. No such energy has been checked against a measurement. The periodic cells are small, which can change what leaves and the damage. Such cells were tested against much larger ones with Ar, on a learned potential. Where either cell lost an atom off its top, both lost as many in about 70%. The counts of broken bonds differed by 28% of their mean. Bonds are judged by distance."], "members": [{"member": "Si(100)-(2×1), with one Br on each dimer atom", "note": "One k-point couples the damage to its periodic images, so each method's value includes +0.05 eV, by which a shifted 2×2 mesh changes r²SCAN's on the same structures.", "r²SCAN": 3.51, "r²SCAN+rVV10": 3.66, "PBEsol": 3.72, "RPBE": 3.19}, {"member": "Si(100)-(2×1), with one Cl on each dimer atom", "note": "The impact reaches the slab's back, so the slab wasn't relaxed. Its own record lists a doubt."}, {"member": "Si(100)-(2×1), with one F on each dimer atom", "note": "One k-point couples the damage to its periodic images, so each method's value includes +0.44 eV, by which a shifted 2×2 mesh changes r²SCAN's on the same structures. Its own record lists a doubt.", "r²SCAN": 6.04, "r²SCAN+rVV10": 6.02, "PBEsol": 5.6, "RPBE": 5.46}, {"member": "Si(100)-(2×1), with one H on each dimer atom", "note": "One k-point couples the damage to its periodic images, so each method's value includes +0.29 eV, by which a shifted 2×2 mesh changes r²SCAN's on the same structures. Its own record lists a doubt.", "r²SCAN": 6.79, "r²SCAN+rVV10": 6.58, "PBEsol": 5.83, "RPBE": 6.85}, {"member": "bare Si(100), with buckled dimers (p(2×2))", "note": "One k-point couples the damage to its periodic images, so each method's value includes +1.47 eV, by which a shifted 2×2 mesh changes r²SCAN's on the same structures. Its own record lists a doubt.", "r²SCAN": 9.08, "r²SCAN+rVV10": 9.04, "PBEsol": 7.37, "RPBE": 7.89}, {"member": "bare Si(100), with buckled dimers (p(2×2)), after adding 13.5 F per nm²", "note": "One k-point couples the damage to its periodic images, so each method's value includes +0.36 eV, by which a shifted 2×2 mesh changes r²SCAN's on the same structures. Its own record lists a doubt.", "r²SCAN": 5.63, "r²SCAN+rVV10": 5.75, "PBEsol": 4.99, "RPBE": 5.03}], "agreement": {"margin": 0.3, "all methods": {"on_each_member's_sign": {"agree": 5, "disagree": 0}, "on_each_pair's_order": {"agree": 8, "disagree": 0, "too_close_to_tell": 2}}, "r²SCAN+rVV10 against r²SCAN": {"on_each_member's_sign": {"agree": 5, "disagree": 0}, "on_each_pair's_order": {"agree": 9, "disagree": 0, "too_close_to_tell": 1}, "mean_difference": 0.0, "mean_absolute_difference_as_percent_of_the_mean_size": 1.7, "mean_absolute_difference_in_changes_between_members_as_percent_of_their_mean_size": 7.2}, "PBEsol against r²SCAN": {"on_each_member's_sign": {"agree": 5, "disagree": 0}, "on_each_pair's_order": {"agree": 9, "disagree": 0, "too_close_to_tell": 1}, "mean_difference": -0.708, "mean_absolute_difference_as_percent_of_the_mean_size": 12.8, "mean_absolute_difference_in_changes_between_members_as_percent_of_their_mean_size": 35.4}, "RPBE against r²SCAN": {"on_each_member's_sign": {"agree": 5, "disagree": 0}, "on_each_pair's_order": {"agree": 10, "disagree": 0}, "mean_difference": -0.526, "mean_absolute_difference_as_percent_of_the_mean_size": 8.9, "mean_absolute_difference_in_changes_between_members_as_percent_of_their_mean_size": 22.6}}}]}